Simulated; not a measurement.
{"property": "segregation of a dopant, solute or vacancy to a planar fault", "host": "ZnS", "host_structure": "zinc-blende", "fault": "intrinsic stacking fault on (1 1 1)", "guest": "Ag on a site of Zn, at a charge of −1", "series": ["Guests on sites of Zn at the intrinsic stacking fault on (1 1 1) in zinc-blende ZnS"], "definition": "A segregation energy is that of the cell with the guest at a site, less that with it at the reference, 12.1 Å from the fault's middle. A negative one means that the fault binds the guest. The cell has a uniform background of opposite charge, and no free carriers. The record is for this charge alone, which needn't be the stable one. The fault is polar: in r²SCAN an electron's potential energy steps by +0.022 eV across it, as the height rises towards the cation face. So a negative guest lies 0.022 eV higher anywhere above the fault, until free carriers screen the step. Its energies are shifted to count from the crystal on the other side, with the repeated cell's own field taken out. Every method takes r²SCAN's step, so they agree more than they otherwise would.", "method": "r²SCAN, with plane waves and PAW, in a fixed periodic cell of 192 sites, in which the faults lie 25 Å apart and the guest 13.2 Å from its images. The learned potential PET-MAD, which knows no charge, relaxed 24 starts, with the guest or its neighbours pushed off each site. r²SCAN relaxed every atom, from each ideal site, shaken and without symmetry. The plane waves faded out smoothly about a cutoff of 420 eV, with Gaussian smearing of 0.01 eV, and energies are taken to zero width. The k-mesh was 2×2×1, shifted off Γ. The DFT code's search for lower electronic states ran on each final structure, and included magnetic ones. HSE06 and PBEsol repeated the main sites as single points on r²SCAN's structures, at 330 and 330 eV. The structures were scaled by 0.994 for PBEsol, which brings the pure host to that functional's own volume. There is no spin–orbit coupling, and no vibration or temperature. Neighbours are listed out to 2.85 Å, or to 1.22 times the nearest one's distance if that is more.", "known_errors": "No segregation energy has been checked against a measurement. Wider or longer cells moved ten guests' energies by 0.003 eV (3%) on average, and at most by 0.019. A search with about three times the starts, and harder shakes, changed one of 32 cases drawn at random by over 0.01 eV: an interstitial H, by 0.08. None of those guests had a lone pair.", "segregation_energy_on_the_site_nearest_the_fault's_middle_eV": {"r2SCAN": 0.006, "HSE06": 0.009, "PBEsol": 0.01}, "agreement": "Every method is within 0.01 of zero.", "lowest_site_near_the_fault": {"height_ang": -2.73, "segregation_energy_eV": {"r2SCAN": -0.007, "HSE06": -0.008, "PBEsol": -0.005}}, "sites": [{"height_ang": 0.39, "segregation_energy_eV": {"r2SCAN": 0.006, "HSE06": 0.009, "PBEsol": 0.01}, "r2SCAN": {"without_the_guest": {"stacking": "hexagonal", "neighbours_ang": "4 S at 2.337", "bader_charge_e": 0.98}, "neighbours_ang": "1 S at 2.478, 3 S at 2.502", "move_off_the_site_ang": 0.04, "bader_charge_e": 0.4, "gap_on_a_mesh_that_misses_the_band_edges_eV": 2.69}}, {"height_ang": -2.73, "segregation_energy_eV": {"r2SCAN": -0.007, "HSE06": -0.008, "PBEsol": -0.005}, "r2SCAN": {"without_the_guest": {"stacking": "hexagonal", "neighbours_ang": "4 S at 2.337", "bader_charge_e": 0.97}, "neighbours_ang": "4 S at 2.492", "move_off_the_site_ang": 0.01, "bader_charge_e": 0.4, "gap_on_a_mesh_that_misses_the_band_edges_eV": 2.71}}, {"height_ang": 3.51, "segregation_energy_eV": {"r2SCAN": 0.025}, "r2SCAN": {"without_the_guest": {"stacking": "cubic", "neighbours_ang": "4 S at 2.334", "bader_charge_e": 0.97}, "neighbours_ang": "1 S at 2.477, 3 S at 2.500", "move_off_the_site_ang": 0.04, "bader_charge_e": 0.4, "gap_on_a_mesh_that_misses_the_band_edges_eV": 2.69}}, {"height_ang": -5.85, "segregation_energy_eV": {"r2SCAN": 0.001}, "r2SCAN": {"without_the_guest": {"stacking": "cubic", "neighbours_ang": "4 S at 2.334", "bader_charge_e": 0.97}, "neighbours_ang": "4 S at 2.490", "move_off_the_site_ang": 0.01, "bader_charge_e": 0.4, "gap_on_a_mesh_that_misses_the_band_edges_eV": 2.73}}, {"height_ang": 9.73, "segregation_energy_eV": {"r2SCAN": 0.022}, "r2SCAN": {"without_the_guest": {"stacking": "cubic", "neighbours_ang": "4 S at 2.334", "bader_charge_e": 0.97}, "neighbours_ang": "4 S at 2.490", "move_off_the_site_ang": 0.02, "bader_charge_e": 0.4, "gap_on_a_mesh_that_misses_the_band_edges_eV": 2.72}}, {"height_ang": -12.07, "role": "the reference", "stands_at_eV": 0.0, "r2SCAN": {"without_the_guest": {"stacking": "cubic", "neighbours_ang": "4 S at 2.334", "bader_charge_e": 0.97}, "neighbours_ang": "4 S at 2.490", "move_off_the_site_ang": 0.02, "bader_charge_e": 0.4, "gap_on_a_mesh_that_misses_the_band_edges_eV": 2.75}}], "clean_fault_r2SCAN": {"energy_mJ_per_m2": 12.4, "expansion_along_the_normal_ang": 0.019, "volume_for_each_site_ang3": 19.59}, "perfect_crystal_r2SCAN": {"space_group": "F-43m (216)", "unstrained_cell_to_which_the_indices_refer": {"a_ang": 5.39, "b_ang": 5.39, "c_ang": 5.39, "alpha": 90.0, "beta": 90.0, "gamma": 90.0}, "bulk_modulus_at_fixed_shape_and_sites_GPa": 79, "unstrained_gap_eV": 2.71}, "structures_r2SCAN": {"about": "The atoms are those nearest the guest, in Å from it, with z along the fault's normal.", "cell_ang": [[11.435, -6.602, 0.0], [0.0, 13.203, 0.0], [0.0, 0.0, 24.915]], "at_a_height_of_0.39_ang": ["Ag 0.000 0.000 0.000", "S 0.000 0.000 2.478", "S -2.027 -1.170 -0.883", "S 0.000 2.341 -0.883", "S 2.027 -1.171 -0.884", "Zn 1.901 -1.098 3.097", "Zn -1.901 -1.098 3.097", "Zn 0.000 2.196 3.097", "Zn 1.889 3.317 -0.059", "Zn 3.817 -0.022 -0.059", "Zn -1.890 3.317 -0.059", "Zn -1.928 -3.295 -0.059", "Zn 1.928 -3.295 -0.059", "Zn -3.817 -0.022 -0.059", "Zn -1.924 -1.111 -3.163", "Zn 0.000 2.221 -3.163", "Zn 1.924 -1.111 -3.163", "S 0.000 0.000 -3.937"], "at_the_reference": ["Ag 0.000 0.000 0.000", "S 0.000 0.000 2.490", "S -2.028 1.171 -0.846", "S 2.029 1.171 -0.846", "S 0.000 -2.342 -0.846", "Zn -1.898 -1.096 3.117", "Zn 1.899 -1.096 3.117", "Zn 0.000 2.192 3.117", "Zn 1.927 3.298 -0.030", "Zn 3.820 0.020 -0.030", "Zn -1.892 -3.318 -0.030", "Zn 1.893 -3.318 -0.030", "Zn -3.819 0.020 -0.030", "Zn -1.927 3.298 -0.030", "Zn 1.928 1.113 -3.123", "Zn 0.000 -2.226 -3.123", "Zn -1.928 1.113 -3.123"]}, "run_times": ["r²SCAN relaxation of the perfect crystal, in the DFT code (2 atoms): 7 s on 8 vCPUs (AMD EPYC).", "r²SCAN relaxation of a fault, with single points of it and of the perfect crystal, in the DFT code, 2 runs (16 to 28 atoms): 29 to 82 s each on 16 vCPUs (AMD EPYC).", "a search of a guest's sites and forms on the learned potential PET-MAD (192 atoms): 84 s on 16 vCPUs (Intel Xeon).", "r²SCAN runs of the wide cell without a guest, in the DFT code, 2 runs (192 atoms): 35 to 81 s each on 16 vCPUs (AMD EPYC, AMD EPYC 9755).", "r²SCAN relaxation and single point of a guest at one site, in the DFT code, 6 runs (192 atoms): 622 to 714 s each on 16 vCPUs (AMD EPYC 9755).", "HSE06 single points on r²SCAN's structures, in the DFT code (192 atoms): 52 s on one H100.", "PBEsol search for the perfect crystal's volume, in the DFT code (2 atoms): 4 s on 8 vCPUs (AMD EPYC).", "PBEsol single points on r²SCAN's structures, in the DFT code, 3 runs (192 atoms): 158 to 183 s each on 16 vCPUs (AMD EPYC 9755)."]}